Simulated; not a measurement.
{"property": "local vibrational modes of a defect", "host": "hafnon, HfSiO₄", "formula": "HfSiO4", "defect": "F on a site of O paired with Si on a site of Hf", "symbol": "F_O–Si_Hf", "charge": "0", "space_group_of_the_host": "I4_1/amd", "series": ["Local modes of F on a site of O paired with another defect, in hafnon, HfSiO₄", "Local modes of F_O–Si_Hf in hafnon, HfSiO₄, by charge", "Local modes of F_O–Si_Hf(0) across hosts"], "method": "Every value is calculated by DFT, and not measured, in the plane-wave PAW program VASP 6.6.1, and is in the meta-GGA r²SCAN unless it's under another method's name. The cell has 96 sites, on the lattice of r²SCAN in our DFT code, with one mean-value k-point, a cutoff of 500 eV and the PAW files F_GW_new, Hf_sv_GW, O_GW_new and Si. Each run began with a rough one in PBEsol. The form and spin that it starts from were the lowest at this charge in HSE06, in a search of many sites, shapes and spins in our DFT code, on an earlier build, in which this charge is stable for some Fermi levels. That leaves out states whose carrier spreads into the host's bands. Such a search misses a lower form in about 4% of cases. r²SCAN relaxed that start, and moved the light atom (F#1) by ±0.02 Å along three axes. The other force constants began as the perfect supercell's in r²SCAN, with guessed springs for new bonds. Those that a local mode needs were then calculated, by further moves along it, until at least 95% of it lay along calculated moves. That analysis is by our own code. To compare methods, the screened hybrid HSE06 and the GGAs PBEsol and RPBE were each set to relax the defect in that cell, and to move it there along the highest of those modes, up to three (only the highest of a degenerate set), allowing for a small change in their shape. All keep that one lattice. Each method's own would change its values. There is no dispersion term, spin–orbit coupling, temperature or zero-point expansion of the lattice.", "lab_check": "For modes of heavier atoms, r²SCAN passed a check against 45 measured lines in semiconductors, with none in an oxide. It found no mode for one. Its harmonic values of the rest were 2.0% off on average and 9% at worst, and its changes between defects in one host were 8% off, with the right sign in 269 of the 270 that were over 3%. HSE06 was about 2% off, and PBEsol and RPBE 3 to 4% too low. Over both H and heavier atoms, 45 isotope shifts were 4.6% off. Most of the measured lines were read in abstracts, reviews and tables, and no mode in a gap of the host's bands was among them.", "known_error": "In 95 defects in oxides, nitrides and other crystals with wide gaps, a cell of about twice this size changed local modes by 0.5% on average and 2.6% at most, but for one that relaxed otherwise. A 2×2×2 k-mesh changed those of about 120 defects by 0.2% on average and 3% at most. Harder PAW files at 950 eV changed 115 defects' modes by 0.5% on average and 7% at most. Moving every atom changed three defects' by at most 0.2%. A mode near a band's edge can count as local in one cell and not in another, and one can be missed if it's weakly localised, above all in a gap, or if it lies mostly on a displaced neighbour. Under 1,000 cm⁻¹ HSE06's values, which come from its forces, are now and then rough. ", "definitions": "A local mode here lies outside the perfect crystal's phonon bands (over 1% above their top, or in a gap and 2.5% clear of them), and has at least 30% of its kinetic energy on the light atoms and their neighbours. The defect's other atoms may have modes of their own, which are given apart, and only where they were calculated and lie over 2% above the bands. The point group is that of the atoms within about 3 Å of the defect, to 0.05 Å. Modes that it makes degenerate are given as one, at their mean, since the cell's shape and its k-points can split them, and can lower the point group too. Wavenumbers are harmonic unless they're called anharmonic, and are for each element's commonest isotope. Whether a mode shows in infrared absorption or Raman scattering isn't calculated. A light atom's force constants and own wavenumbers are with every other atom held, along its three principal axes, and aren't lines of a spectrum. Its quartiles are those of the wavenumbers among which its kinetic energy along that axis is shared once all atoms move. Inside the host's bands these are rough, since they rest mostly on the perfect crystal's force constants, and are no sharp lines. A small v is a vacancy.", "structure_in_r²SCAN": {"shape": "One Si lies 0.64 Å from an 8-fold site of Hf, with 3 O at 1.70 to 1.76 Å. One F lies on a 3-fold site of O, with 1 Si at 1.62 Å and 1 Hf at 2.40 Å. Those two atoms are 2.77 Å apart.", "point_group": "C1", "atoms_Å": {"F#1": "0.000 0.000 0.000", "Si#2": "1.259 0.001 1.020", "Hf#3": "1.174 0.004 -2.093", "Si#4": "-2.634 0.322 -0.787"}, "largest_force_left_eV/Å": 0.007}, "electrons_in_r²SCAN": {"net_spin_μB": 1, "moments_in_the_atoms'_spheres_μB": {"Si#4": 0.4}, "least_gap_within_one_spin_at_the_k_point_eV": 3.27, "energies_of_other_net_spins_above_it_unrelaxed_eV": {"3 μB": 5.84}}, "top_of_the_host's_phonon_bands_in_r²SCAN": "1117 cm⁻¹, from the force constants of a perfect cell of 180 sites. Those lack the long-range field of the longest longitudinal optical waves, which may lie higher, or in a gap. Without that field a gap among the optical bands can also close, and a mode in it then isn't listed.", "local_modes": [{"r²SCAN_wavenumber_cm⁻¹": 815, "degeneracy": 1, "lies": "in the gap between the host's phonon bands, from 681 to 877 cm⁻¹", "motion": "It mainly stretches Si#2–F#1.", "shares_of_its_kinetic_energy": {"F#1": 0.53, "Si#2": 0.37}, "moves_for_a_longest_of_1": {"F#1": "-0.83 0.00 -0.55", "Si#2": "0.59 0.00 0.36"}, "changes_of_bonds_with_those_moves": {"F#1–Si#2": 1.68}, "direction_of_F#1's_move": "57° from the c axis", "isotopes_in_r²SCAN": [{"change": "³⁰Si in place of ²⁸Si at Si#2", "wavenumber_cm⁻¹": 805, "shift_cm⁻¹": -10.1}], "by_method_cm⁻¹": {"r²SCAN": 815, "HSE06": 825, "PBEsol": 787, "RPBE": 797}, "methods'_range_as_%_of_their_mean": 4.8}], "light_atoms_in_r²SCAN": [{"atom": "F#1", "neighbours_Å": {"Si#2": 1.621, "Hf#3": 2.4}, "angle_between_them_°": 100, "principal_axes": [{"axis": "-0.85 0.00 -0.53", "force_constant_eV/Å²": 30.8, "own_wavenumber_cm⁻¹": 664, "quartiles_cm⁻¹": [320, 820, 820]}, {"axis": "0.53 0.01 -0.85", "force_constant_eV/Å²": 6.32, "own_wavenumber_cm⁻¹": 301, "quartiles_cm⁻¹": [210, 240, 290]}, {"axis": "-0.01 1.00 0.01", "force_constant_eV/Å²": 3.27, "own_wavenumber_cm⁻¹": 216, "quartiles_cm⁻¹": [140, 160, 210]}]}], "bonds_by_method_Å": {"F#1–Si#2": {"r²SCAN": 1.621, "HSE06": 1.616, "PBEsol": 1.633, "RPBE": 1.632}}, "host_crystal": {"primitive_cell_Å": ["3.2906 3.2906 2.9854", "-3.2906 -3.2906 2.9854", "3.2906 -3.2906 -2.9854"], "supercell_matrices": {"96 sites": [[-2, 0, 0], [0, 0, -2], [-2, -2, -2]]}}, "run_times": ["r²SCAN relaxation, force constants and local modes, in VASP, in the small cell (96 atoms): 4,226 s on 16 vCPUs (AMD EPYC).", "HSE06 relaxation and displacements, in VASP, in the small cell (96 atoms): 6,985 s on 32 vCPUs (AMD EPYC).", "PBEsol relaxation and displacements, in VASP, in the small cell (96 atoms): 2,082 s on 16 vCPUs (AMD EPYC).", "RPBE relaxation and displacements, in VASP, in the small cell (96 atoms): 2,028 s on 16 vCPUs (Intel Xeon).", "r²SCAN single point at another spin, in VASP, in the small cell (96 atoms): 318 s on 16 vCPUs (AMD EPYC)."]}